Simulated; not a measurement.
{"formula": "LaPt2Ge3", "space_group": "I4/mmm", "property": "orbital make-up of the electronic states", "method": {"name": "r²SCAN, with Löwdin's projections of the states", "program": "our DFT code", "known_error": "In our tests on 61 crystals, our DFT code and VASP agreed within 0.05 eV on a centre and 1 point on a share nine times in ten, but another choice of orbitals often changes a share by 10 to 60% of itself, and typically moves a centre by 0.1 eV, or by 0.3 for an early metal's d and 0.7 for a metal's p."}, "notes": ["Our DFT code projects the states on free atoms' orbitals, made orthogonal by Löwdin's method, and our own script averages over energy, so counts and shares are approximate.", "A shell's centre is the mean energy of the middle 80% of its filled states, over all its element's atoms, and its marks are the means around their 10% and 90% points. Its count includes its share of the bonds, so a formally empty shell has one too.", "Energies are from the Fermi level, and states are counted down to −12 eV, or −17 for La 5d, Ge 4s and Ge 4p. A shell may have gaps between its marks, so its centre is a mean and needn't be a level. Weight in a distant band can pull a mark far out, and the centre too.", "Densities of states are of both spins, and are converged to about 5%, except beside narrow peaks and in dips. Those at the Fermi level are averaged over about 0.1 eV, so beside a steep edge they take in its tail.", "The rest of the states lies in shells that aren't named, such as most elements' outer s, or in no orbital, as between the atoms. Most metals' empty p shells aren't projected on, so their neighbours' counts and shares take in part of that weight.", "The d shell of La is wide enough to take in part of the neighbours' states, so its weight in the filled states and at the Fermi level can be too high.", "The f shell of La is empty in the free atom, so its count is mixed in from other states, and its weight in the filled states and at the Fermi level depends much on the projection.", "These states are calculated without spin–orbit coupling, which would split Pt 5d."], "values": {"filled_shells": {"La 5d": {"electrons_per_atom": 2.2, "centre_eV": -2.79, "lower_mark_eV": -8.2, "upper_mark_eV": -0.3}, "La 4f": {"electrons_per_atom": 0.2, "centre_eV": -2.16, "lower_mark_eV": -5.6, "upper_mark_eV": -0.2}, "Pt 5d": {"electrons_per_atom": 8.9, "centre_eV": -3.91, "lower_mark_eV": -5.8, "upper_mark_eV": -1.8}, "Ge 4s": {"electrons_per_atom": 1.4, "centre_eV": -8.96, "lower_mark_eV": -11.2, "upper_mark_eV": -3.0}, "Ge 4p": {"electrons_per_atom": 2.7, "centre_eV": -3.65, "lower_mark_eV": -7.5, "upper_mark_eV": -0.7}}, "states_at_the_fermi_level_per_eV_per_atom": 0.56, "mean_states_per_eV_per_atom_in_ranges_from_the_fermi_level": {"−1.5 to 0 eV": 0.5, "−0.3 to 0 eV": 0.61, "0 to 0.3 eV": 0.49, "0 to 1.5 eV": 0.33}, "shares_at_the_fermi_level_percent": {"Ge 4p": 34, "Pt 5d": 26, "La 5d": 24, "Ge 4s": 5, "La 4f": 4, "the rest": 7}, "states_at_the_fermi_level_per_eV_per_atom_of_its_element": {"La 5d": 0.82, "La 4f": 0.12, "Pt 5d": 0.43, "Ge 4s": 0.055, "Ge 4p": 0.38}}, "structure": {"cell": {"a": 4.313, "c": 25.508}, "sites": [["La", "4e", 0, 0, 0.1499], ["Pt", "4d", 0, 0.5, 0.25], ["Pt", "4e", 0, 0, 0.402], ["Ge", "4e", 0, 0, 0.304], ["Ge", "8g", 0, 0.5, 0.0484]], "relaxed_in": "r²SCAN", "starting_structure": "a guess, made by putting other elements into a known structure and scaling its cell"}, "ground_state": {"method": "r²SCAN", "program": "our DFT code", "energy_above_hull_meV_per_atom": 75, "magnetic_order": "none"}, "notes_on_the_results": {"notes": ["Within 1.5 eV of the Fermi level the density of states, per eV and atom and averaged over about 0.1 eV, is highest (0.62) at −0.25 eV. Within 1.5 eV of the Fermi level it is lowest (0.21) at +0.95 eV."]}, "run_times": {"this_property": ["Our DFT code, r²SCAN single point with density of states (12 atoms, 8×8×8 k-mesh, 16×16×16 k-mesh for the density of states): 64 s on 16 vCPUs (Intel Xeon)."]}}